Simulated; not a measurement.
{"formula": "YBi3Ti3O12", "space_group": "Pc", "property": "orbital make-up of the electronic states", "method": {"name": "r²SCAN, with Löwdin's projections of the states", "program": "our DFT code", "known_error": "In our tests on 61 crystals, our DFT code and VASP agreed within 0.05 eV on a centre and 1 point on a share nine times in ten, but another choice of orbitals often changes a share by 10 to 60% of itself, and typically moves a centre by 0.1 eV, or by 0.3 for an early metal's d and 0.7 for a metal's p."}, "notes": ["Our DFT code projects the states on free atoms' orbitals, made orthogonal by Löwdin's method, and our own script averages over energy, so counts and shares are approximate.", "A shell's centre is the mean energy of the middle 80% of its filled states, over all its element's atoms, and its marks are the means around their 10% and 90% points. Its count includes its share of the bonds, so a formally empty shell has one too.", "What a shell has below the lowest energy that is counted, as in the 2s bands of N, O and F, is left out, so its count can be short.", "Energies are from the valence-band top, and states are counted down to −12 eV, or −17 for Bi 6s. A shell may have gaps between its marks, so its centre is a mean and needn't be a level. Weight in a distant band can pull a mark far out, and the centre too.", "The shares of the highest filled and the lowest empty state are means over any states that are degenerate with them. Those within 0.3 eV can differ, since a flatter band nearby can outweigh that state.", "The rest of the states lies in shells that aren't named, such as most elements' outer s, or in no orbital, as between the atoms. Most metals' empty p shells aren't projected on, so their neighbours' counts and shares take in part of that weight.", "The d shell of Y is wide enough to take in part of the neighbours' states, so its weight in the filled states can be too high.", "These states are calculated without spin–orbit coupling, which would split Bi 6p."], "values": {"filled_shells": {"Y 4d": {"electrons_per_atom": 1.1, "centre_eV": -2.89, "lower_mark_eV": -4.3, "upper_mark_eV": -1.1}, "Bi 6s": {"electrons_per_atom": 1.8, "centre_eV": -7.98, "lower_mark_eV": -9.7, "upper_mark_eV": -0.8}, "Bi 6p": {"electrons_per_atom": 1.3, "centre_eV": -3.48, "lower_mark_eV": -4.9, "upper_mark_eV": -1.2}, "Ti 3d": {"electrons_per_atom": 2.0, "centre_eV": -3.09, "lower_mark_eV": -4.5, "upper_mark_eV": -1.3}, "O 2p": {"electrons_per_atom": 4.9, "centre_eV": -2.36, "lower_mark_eV": -4.4, "upper_mark_eV": -0.7}}, "shares_within_0.3_eV_of_the_valence_band_top_percent": {"O 2p": 79, "Bi 6s": 12, "Bi 6p": 4, "Ti 3d": 3, "the rest": 2}, "shares_within_0.3_eV_of_the_conduction_band_bottom_percent": {"Ti 3d": 94, "O 2p": 4, "Bi 6p": 1, "the rest": 1}, "shares_of_the_highest_filled_state_percent": {"O 2p": 76, "Bi 6s": 15, "Bi 6p": 5, "Ti 3d": 2, "the rest": 1}, "shares_of_the_lowest_empty_state_percent": {"Ti 3d": 98, "O 2p": 1}}, "structure": {"cell": {"a": 16.981, "b": 5.341, "c": 5.407, "beta": 99.17}, "sites": [["Y", "2a", 0, 0.2353, 0.0138], ["Bi", "2a", 0.2657, 0.2334, 0.117], ["Bi", "2a", 0.5658, 0.2633, 0.2817], ["Bi", "2a", 0.7203, 0.2289, 0.8377], ["Ti", "2a", 0.1179, 0.2643, 0.6061], ["Ti", "2a", 0.3925, 0.2575, 0.7247], ["Ti", "2a", 0.8801, 0.2599, 0.4921], ["O", "2a", 0.0066, 0.3473, 0.6061], ["O", "2a", 0.0906, 0.0471, 0.3352], ["O", "2a", 0.1334, 0.4345, 0.9546], ["O", "2a", 0.231, 0.1793, 0.6987], ["O", "2a", 0.3555, 0.4947, 0.4575], ["O", "2a", 0.3662, 0.0168, -0.0103], ["O", "2a", 0.4947, 0.2818, 0.7749], ["O", "2a", 0.6378, 0.006, 0.0783], ["O", "2a", 0.6373, 0.493, 0.5761], ["O", "2a", 0.7748, 0.179, 0.4533], ["O", "2a", 0.8783, 0.4413, 0.817], ["O", "2a", 0.9173, 0.0414, 0.2515]], "relaxed_in": "r²SCAN", "starting_structure": "a guess, made by putting other elements into another crystal's structure, and relaxing or resizing it with learned potentials"}, "ground_state": {"method": "r²SCAN", "program": "our DFT code", "energy_above_hull_meV_per_atom": 0, "magnetic_order": "none"}, "notes_on_the_results": {"notes": ["The remaining notes are on the crystal's structure and ground state.", "Without spin–orbit coupling, a wide gap in r²SCAN of an oxide of Bi is typically within about 10% of the measured edge of absorption."]}, "run_times": {"this_property": ["Our DFT code, r²SCAN single point with density of states (38 atoms, 75 k-points, 484-point k-mesh for the density of states): 4.0 min on 16 vCPUs (AMD EPYC)."]}}